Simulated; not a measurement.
{"formula": "ScNi12", "space_group": "I4/mmm", "property": "magnetocrystalline anisotropy and orbital moments", "method": {"name": "r²SCAN with spin–orbit coupling, in the projected form, by second variation, summed by tetrahedra, without the spins' canting", "program": "dft", "known_error": "On 20 ferromagnetic metals in our tests, given their measured structures and orders, it had the measured easy direction for 16 and the anisotropy constant within a factor of two for 10, but another order can reverse its sign. r²SCAN has no unique form for spins that can tilt. On 60 random magnets with small cells, in the DFT code but with smearing, older PAW data and coarser k-meshes, the spin–orbit part in its multicollinear form, which we trust less, differed from the projected form's by a median of 21%, and had the other sign for 6."}, "notes": ["The anisotropy is for 0 K, and includes the dipolar energy. We haven't tested the orbital moments against measurements.", "An element's sites are numbered as they come in the structure.", "The remaining notes are on the crystal's structure and ground state.", "r²SCAN can give a metal moments that are too large, or that the real one lacks, and can choose the wrong order."], "caution": "Some of these results are doubtful; see the notes after them.", "structure": {"cell": {"a": 8.054, "c": 4.607}, "sites": [["Sc", "2a", 0, 0, 0], ["Ni", "8f", 0.25, 0.25, 0.25], ["Ni", "8i", 0.3535, 0, 0], ["Ni", "8j", 0.2823, 0.5, 0]], "relaxed_in": "r²SCAN", "starting_structure": "a guess, made by putting other elements into a structure that a learned potential had relaxed, and scaling its cell"}, "values": {"anisotropy_constant_MJ_per_m3": 0.023, "anisotropy_energy_meV_per_magnetic_atom": 0.0018, "easy_axis": "c", "direction_is_clear_of_the_k_point_error": false, "spin_magnetisation_T": 0.56, "orbital_moments_μB": {"spins along c": {"Sc": -0.006, "Ni1": 0.04, "Ni2": 0.051, "Ni3": 0.048}, "spins along a": {"Sc": -0.006, "Ni1": 0.041, "Ni2": 0.064, "Ni3": 0.042}}}, "ground_state": {"method": "r²SCAN", "program": "dft", "energy_above_hull_meV_per_atom": 55, "magnetic_order": "ferromagnetic"}, "notes_on_the_results": {"notes": ["Spin–orbit coupling is added to the collinear state by second variation. In r²SCAN the spin moments within atomic spheres are Sc −0.14, Ni1 0.65, Ni2 0.75, Ni3 0.65 μB.", "The easy axis comes out as c. Spins at right angles to it, along a, cost 0.0018 meV per magnetic atom more, so K = 0.023 MJ/m³, to within about 0.041 from the k-points and how they are summed. K is too near its error, so which direction is easier isn't settled.", "In meV per magnetic atom, the energy along a less that along c is made of +0.0023 from spin–orbit coupling in second variation with smearing, −0.0007 from removing the smearing and +0.0002 from the dipolar fields between the atoms (without a sample's shape). Half the change in each element's spin–orbit energy is Sc +0.0001, Ni +0.0039. That splits what two elements cause together equally between them, and would add up to the first part if second order were exact. Here the shares add up to +0.0040, which is far from it, so they are at best a rough guide to which element causes the anisotropy.", "Orbital moments are means over a site's atoms, projected on orthogonalised (Löwdin) atomic orbitals, in second variation, and positive where parallel to the atom's spin.", "The anisotropy field 2|K|/M would be 0.105 T and the hardness 0.31, but no field, magnetic hardness or energy product is given as a value, since K's sign isn't settled.", "The dipolar part is summed over the spin density of the run without spin–orbit coupling. It leaves out each atom's field on itself, taking an atom to be all the points that lie nearest to it.", "In its projected form, r²SCAN sees the spin density only along the direction that is being tested, so a tilt of the spins away from that direction has no exchange field. Symmetry lets the spins cant when they lie along some of these directions. The projected form leaves out the energy of that canting, which can exceed the whole anisotropy, and reverse its sign.", "By the DFT code's own check, second variation's spin–orbit part may be off even in sign, through terms of higher order in the coupling or too coarse a k-mesh.", "The finest k-mesh has 2,880 points. The directions' energies are summed on it by tetrahedra, which have no smearing but converge more slowly with the k-mesh. The density, the spin and orbital moments and the elements' shares have a Gaussian smearing of 0.1 eV. The PAW data and the cutoff, of 528 eV, are the defaults of the DFT code."]}, "run_times": {"this_property": ["r²SCAN single point (13 atoms, 360 k-points, spin-polarised): 34 s on 8 vCPUs (Intel Xeon).", "NumPy and SciPy, dipolar sum over the spin density: 7 s on 8 vCPUs (Intel Xeon).", "r²SCAN single point with force-theorem magnetic anisotropy, continued from the converged state (13 atoms, 360 k-points, 2,880-point k-mesh for the non-self-consistent bands, spin-polarised): 4.4 min on 8 vCPUs (Intel Xeon).", "Together these used 41 vCPU-minutes."]}}